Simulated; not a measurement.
{"subject": "Diffusion of Pd along the coincidence interface of Rh(111) with Ti-terminated TiN(111)", "series": ["Solutes and the host's own atoms diffusing along the coincidence interface of Rh(111) with Ti-terminated TiN(111), in which the moving element changes", "Diffusion of Pd along interfaces of Rh (fcc), in which the liner or cap changes"], "method": "Plane-wave PAW r²SCAN, at a cutoff of 510 eV, with no spin–orbit coupling, zero-point energy, tunnelling or entropy. The periodic cell has 187 sites and one defect, 10.7 Å from its images. Its size is fixed, as are the atoms at its second interface, 13.2 Å away through the Rh and 9.4 Å on the other side. The perfect crystal's cell has 108 sites, and meshes that are about as dense. A learned potential proposed the defect's forms and the hops between them, some of several atoms at once, from 4.5 Å into the Rh, where heights are negative, to 1.0 Å beyond the interface. The guest wasn't tried on the sites of the TiN or inside that, where it may lie lower. An optimiser of ours then relaxed on r²SCAN's forces the forms that might be lowest, and the forms and saddles of the lowest routes, aiming at 0.03 eV/Å, on 4 k-points and with a Gaussian smearing of 0.25 eV. Those runs had no spin. It passed by those of the host's hops that the potential, corrected by the case's DFT results, put about 0.3 eV or more under their route's top. Hops in which atoms pass from site to site in a ring round the cell were left out. Each relaxed hop was traced from end to end, in steps that move no atom by more than about 1 Å, so a short one may have no points but its ends and its top. No frequencies were calculated. Each energy is a single point on 25 k-points, with a search for lower electronic states, extrapolated from a smearing of 0.15 eV. There the program solves a few k-points and interpolates to the rest, and the search's trials take a coarser mesh. The other methods are such single points on r²SCAN's deciding structures, on 25 k-points, scaled to their own volume of Rh: PBEsol (480 eV, lengths × 0.9943) and RPBE (480 eV, lengths × 1.0142). Lengths, charges and moments are r²SCAN's. A route is a chain of hops that carries Pd on without end, at least partly along the named direction, and its migration barrier is its highest point over that defect's lowest form. A guest and its vacancy or extra atom travel together, within about half the cell's width, so routes on which they part are left out. Each activation energy counts from the lowest state in its own cell, so where the interface binds the mover it can have a higher one than the crystal and still carry more. An activation energy adds the cost of forming that defect from the lowest state of Pd in the same cell, with the host's atoms taken from or given to the perfect crystal.", "known_errors": "In random cases without a gap, a second search, twice as hard and on another potential, changed the easiest direction's value by 0.03 eV on average (2% of the mean value), and by over 0.1 eV in 4 of 32, and the other direction's by 0.02 eV on average (1% of the mean value), and by over 0.1 eV in 3 of 32. In tests, mostly of metals' grain boundaries, a new search in a cell of about twice the area changed the easiest direction's value by 0.15 eV on average (8% of the mean value), and by over 0.1 eV in 7 of 12, and the other direction's by 0.13 eV on average (6% of the mean value), and by over 0.1 eV in 3 of 11. One ordered boundary or interface at 0 K isn't a real one, which is more disordered and has many routes.", "lab_check": "This sort missed its lab check, of activation energies along wires' interfaces. Differences between liners or caps were off by 0.39 eV, or 128% of their measured size. Real liners and caps are often amorphous, and ours are crystals.", "clean_interface": {"method": "r²SCAN", "surface_cells_of_wire_and_partner": [16, 13], "angle_between_their_shortest_lattice_vectors_deg": 13.9, "wire_strain_percent": 0, "partner_principal_strains_percent": [-0.4, -0.4], "wire_thickness_A": 13.2, "partner_thickness_A": 9.4, "wire_atoms_in_a_full_layer": 16, "wire_atoms_added_at_the_interface": 0, "wires_outer_layers": [{"atoms": 16, "spacing_from_the_partners_first_layer_A": 2.15}], "pairs_across_the_interface": {"Rh-N": {"shortest_A": 3.32}, "Rh-Ti": {"shortest_A": 2.34, "within_3.62_A": {"pairs_per_nm2": 54.0, "mean_A": 2.91}}}, "work_of_separation_J_m2": 5.56, "work_of_parting_one_layer_within_the_wire_J_m2": 3.4, "found_by": "learned potentials' searches over translations and the number of the wire's atoms, with the lowest forms relaxed in r²SCAN. The orientation and termination were chosen, and the interface was kept sharp."}, "doubts": ["Some of these results are doubtful; see the notes after them."], "in_the_perfect_crystal": [{"defect": "Pd on a site", "searched": {"PET-MAD": {"starts": 5, "forms": 1}, "r²SCAN": {"forms": 1}}, "forms": [{"form": "A", "Pd": {"neighbours_A": {"Rh": [2.71, 2.71, 2.71, 2.71, 2.71, 2.71, 2.71, 2.71, 2.71, 2.71, 2.71, 2.71]}, "next_atom_beyond_those_A": 3.79, "Voronoi_volume_A3": 14.0, "from_the_nearest_Rh_site_A": 0.0, "Bader_charge_e": -0.09}, "over_the_lowest_form_eV": {"r²SCAN": 0.0}}], "lowest_form_over_the_lowest_state_of_Pd_here_eV": {"r²SCAN": 0.0, "PBEsol": 0.0, "RPBE": 0.0}}, {"defect": "Pd in place of Rh, with one Rh vacancy", "searched": {"PET-MAD": {"starts": 20, "forms": 5, "paths": 15}, "r²SCAN": {"forms": 4, "paths": 2, "further_tops_looked_at": 4}}, "forms": [{"form": "A", "Pd": {"neighbours_A": {"Rh": [2.66, 2.66, 2.66, 2.66, 2.7, 2.7, 2.73, 2.73, 2.73, 2.73, 2.78]}, "next_atom_beyond_those_A": 3.71, "Voronoi_volume_A3": 15.1, "from_the_nearest_Rh_site_A": 0.08, "Bader_charge_e": -0.08}, "emptiest_Rh_site_before_it_was_emptied": {"neighbours_A": {"Rh": [2.69, 2.69, 2.69, 2.69, 2.69, 2.69, 2.69, 2.69, 2.69, 2.69, 2.69, 2.69]}, "next_atom_beyond_those_A": 3.8, "Voronoi_volume_A3": 13.7}, "nearest_atom_to_that_site_now_A": 2.61, "Pd_to_that_A": 2.61, "over_the_lowest_form_eV": {"r²SCAN": 0.0}}, {"form": "B", "Pd": {"neighbours_A": {"Rh": [2.7, 2.7, 2.7, 2.7, 2.7, 2.71, 2.71, 2.71, 2.72, 2.72, 2.72, 2.72]}, "next_atom_beyond_those_A": 3.79, "Voronoi_volume_A3": 14.1, "from_the_nearest_Rh_site_A": 0.01, "Bader_charge_e": -0.09}, "emptiest_Rh_site_before_it_was_emptied": {"neighbours_A": {"Rh": [2.69, 2.69, 2.69, 2.69, 2.69, 2.69, 2.69, 2.69, 2.69, 2.69, 2.69, 2.69]}, "next_atom_beyond_those_A": 3.8, "Voronoi_volume_A3": 13.7}, "nearest_atom_to_that_site_now_A": 2.63, "Pd_to_that_A": 4.65, "over_the_lowest_form_eV": {"r²SCAN": 0.06}}, {"form": "C", "Pd": {"neighbours_A": {"Rh": [2.7, 2.7, 2.71, 2.71, 2.71, 2.71, 2.71, 2.71, 2.71, 2.71, 2.72, 2.72]}, "next_atom_beyond_those_A": 3.79, "Voronoi_volume_A3": 14.1, "from_the_nearest_Rh_site_A": 0.0, "Bader_charge_e": -0.09}, "emptiest_Rh_site_before_it_was_emptied": {"neighbours_A": {"Rh": [2.69, 2.69, 2.69, 2.69, 2.69, 2.69, 2.69, 2.69, 2.69, 2.69, 2.69, 2.69]}, "next_atom_beyond_those_A": 3.8, "Voronoi_volume_A3": 13.7}, "nearest_atom_to_that_site_now_A": 2.64, "Pd_to_that_A": 6.01, "over_the_lowest_form_eV": {"r²SCAN": 0.1}}], "lowest_form_over_the_lowest_state_of_Pd_here_eV": {"r²SCAN": 1.71, "PBEsol": 1.94, "RPBE": 1.6}, "main_hops": [{"hop": 1, "between_forms": ["A", "A"], "atoms_that_move_A": [["Pd", 2.53]], "Pd_at_the_top": {"neighbours_A": {"Rh": [2.49, 2.49, 2.49, 2.49, 2.92, 2.93, 2.93, 2.93]}, "next_atom_beyond_those_A": 3.52, "Voronoi_volume_A3": 17.5, "Bader_charge_e": -0.01}, "top_over_its_two_ends_eV": {"r²SCAN": [1.47, 1.47]}, "top_over_the_lowest_form_eV": {"r²SCAN": 1.47}}, {"hop": 2, "between_forms": ["A", "B"], "atoms_that_move_A": [["Rh", 2.59]], "Rh_at_the_top": {"neighbours_A": {"Rh": [2.46, 2.46, 2.46, 2.47, 2.89, 2.9, 2.91, 2.92]}, "next_atom_beyond_those_A": 3.49, "Voronoi_volume_A3": 17.2, "Bader_charge_e": 0.08}, "top_over_its_two_ends_eV": {"r²SCAN": [1.86, 1.8]}, "top_over_the_lowest_form_eV": {"r²SCAN": 1.86}}], "lowest_route_in_any_direction": {"hops_in_a_repeat": 7, "repeat_A": 2.69, "highest_hop": 2, "migration_barrier_eV": {"r²SCAN": 1.86, "PBEsol": 2.0, "RPBE": 1.72}}}, {"defect": "Pd as an interstitial, or on a site beside an interstitial Rh atom", "not_calculated": "The learned potential put this defect's forms, and any routes that it found, over 1 eV above another's."}], "at_the_interface": [{"defect": "Pd on a site", "searched": {"PET-MAD": {"starts": 28, "forms": 12}, "r²SCAN": {"forms": 10}}, "forms": [{"form": "A", "Pd": {"height_A": -3.29, "neighbours_A": {"Rh": [2.68, 2.7, 2.71, 2.71, 2.73, 2.73, 2.74, 2.74, 2.74, 2.75, 2.76, 2.78]}, "next_atom_beyond_those_A": 3.77, "Voronoi_volume_A3": 14.4, "from_the_nearest_Rh_site_A": 0.02, "Bader_charge_e": -0.11}, "over_the_lowest_form_eV": {"r²SCAN": 0.0}}, {"form": "B", "Pd": {"height_A": -1.06, "neighbours_A": {"Ti": [2.52, 2.79], "Rh": [2.63, 2.7, 2.7, 2.73, 2.74, 2.76, 2.76, 2.76, 2.8]}, "next_atom_beyond_those_A": 3.15, "Voronoi_volume_A3": 14.6, "from_the_nearest_Rh_site_A": 0.02, "Bader_charge_e": -0.5}, "over_the_lowest_form_eV": {"r²SCAN": 0.02}}, {"form": "C", "Pd": {"height_A": -3.38, "neighbours_A": {"Rh": [2.67, 2.67, 2.67, 2.69, 2.69, 2.69, 2.71, 2.71, 2.71, 2.73, 2.74, 2.74]}, "next_atom_beyond_those_A": 3.77, "Voronoi_volume_A3": 14.0, "from_the_nearest_Rh_site_A": 0.0, "Bader_charge_e": -0.1}, "over_the_lowest_form_eV": {"r²SCAN": 0.05}}], "lowest_form_over_the_lowest_state_of_Pd_here_eV": {"r²SCAN": 0.0, "PBEsol": 0.0, "RPBE": 0.0}}, {"defect": "Pd in place of Rh, with one Rh vacancy", "searched": {"PET-MAD": {"starts": 292, "forms": 293, "paths": 804}, "r²SCAN": {"forms": 51, "paths": 20, "further_tops_looked_at": 29}}, "forms": [{"form": "A", "Pd": {"height_A": -3.23, "neighbours_A": {"Rh": [2.67, 2.67, 2.69, 2.71, 2.71, 2.72, 2.72, 2.75, 2.75, 2.76, 2.78]}, "next_atom_beyond_those_A": 3.71, "Voronoi_volume_A3": 15.4, "from_the_nearest_Rh_site_A": 0.17, "Bader_charge_e": -0.1}, "emptiest_Rh_site_before_it_was_emptied": {"height_A": -1.18, "neighbours_A": {"Ti": [2.34], "Rh": [2.65, 2.65, 2.65, 2.66, 2.68, 2.69, 2.7, 2.71, 2.73]}, "next_atom_beyond_those_A": 3.4, "Voronoi_volume_A3": 14.0}, "nearest_atom_to_that_site_now_A": 2.13, "Pd_to_that_A": 2.49, "over_the_lowest_form_eV": {"r²SCAN": 0.0}}, {"form": "B", "Pd": {"height_A": -3.3, "neighbours_A": {"Rh": [2.69, 2.69, 2.71, 2.72, 2.72, 2.72, 2.72, 2.73, 2.73, 2.74, 2.75, 2.76]}, "next_atom_beyond_those_A": 3.69, "Voronoi_volume_A3": 14.3, "from_the_nearest_Rh_site_A": 0.08, "Bader_charge_e": -0.11}, "emptiest_Rh_site_before_it_was_emptied": {"height_A": -1.18, "neighbours_A": {"Ti": [2.34], "Rh": [2.65, 2.65, 2.65, 2.66, 2.68, 2.69, 2.7, 2.71, 2.73]}, "next_atom_beyond_those_A": 3.4, "Voronoi_volume_A3": 14.0}, "nearest_atom_to_that_site_now_A": 2.13, "Pd_to_that_A": 4.61, "over_the_lowest_form_eV": {"r²SCAN": 0.01}}, {"form": "C", "Pd": {"height_A": -1.15, "neighbours_A": {"Ti": [2.37], "Rh": [2.63, 2.65, 2.69, 2.7, 2.71, 2.74, 2.75, 2.8]}, "next_atom_beyond_those_A": 3.27, "Voronoi_volume_A3": 15.6, "from_the_nearest_Rh_site_A": 0.18, "Bader_charge_e": -0.47}, "emptiest_Rh_site_before_it_was_emptied": {"height_A": -1.18, "neighbours_A": {"Ti": [2.34], "Rh": [2.65, 2.65, 2.65, 2.66, 2.68, 2.69, 2.7, 2.71, 2.73]}, "next_atom_beyond_those_A": 3.4, "Voronoi_volume_A3": 14.0}, "nearest_atom_to_that_site_now_A": 2.14, "Pd_to_that_A": 2.49, "over_the_lowest_form_eV": {"r²SCAN": 0.07}}, {"form": "D", "Pd": {"height_A": -1.12, "neighbours_A": {"Ti": [2.43, 3.11, 3.13], "Rh": [2.62, 2.64, 2.69, 2.7, 2.7, 2.72, 2.72, 2.74]}, "next_atom_beyond_those_A": 3.65, "Voronoi_volume_A3": 15.1, "from_the_nearest_Rh_site_A": 0.07, "Bader_charge_e": -0.48}, "emptiest_Rh_site_before_it_was_emptied": {"height_A": -3.35, "neighbours_A": {"Rh": [2.65, 2.65, 2.66, 2.68, 2.68, 2.68, 2.69, 2.7, 2.71, 2.71, 2.76, 2.79]}, "next_atom_beyond_those_A": 3.76, "Voronoi_volume_A3": 13.9}, "nearest_atom_to_that_site_now_A": 2.48, "Pd_to_that_A": 2.74, "over_the_lowest_form_eV": {"r²SCAN": 0.25}}, {"form": "E", "Pd": {"height_A": -3.31, "neighbours_A": {"Rh": [2.66, 2.67, 2.69, 2.71, 2.71, 2.72, 2.75, 2.75, 2.76, 2.77, 2.8]}, "next_atom_beyond_those_A": 3.72, "Voronoi_volume_A3": 15.6, "from_the_nearest_Rh_site_A": 0.09, "Bader_charge_e": -0.1}, "emptiest_Rh_site_before_it_was_emptied": {"height_A": -3.31, "neighbours_A": {"Rh": [2.66, 2.67, 2.67, 2.68, 2.69, 2.69, 2.69, 2.7, 2.72, 2.73, 2.77, 2.79]}, "next_atom_beyond_those_A": 3.75, "Voronoi_volume_A3": 14.0}, "nearest_atom_to_that_site_now_A": 2.57, "Pd_to_that_A": 2.57, "over_the_lowest_form_eV": {"r²SCAN": 0.26}}, {"form": "F", "Pd": {"height_A": -3.31, "neighbours_A": {"Rh": [2.61, 2.65, 2.68, 2.69, 2.69, 2.73, 2.73, 2.73, 2.73, 2.74, 2.75]}, "next_atom_beyond_those_A": 3.76, "Voronoi_volume_A3": 15.0, "from_the_nearest_Rh_site_A": 0.13, "Bader_charge_e": -0.1}, "emptiest_Rh_site_before_it_was_emptied": {"height_A": -1.07, "neighbours_A": {"Ti": [2.37, 3.02, 3.06], "Rh": [2.62, 2.66, 2.67, 2.71, 2.73, 2.73, 2.73, 2.74, 2.79]}, "next_atom_beyond_those_A": 3.62, "Voronoi_volume_A3": 14.1}, "nearest_atom_to_that_site_now_A": 2.2, "Pd_to_that_A": 2.8, "over_the_lowest_form_eV": {"r²SCAN": 0.49}}, {"form": "G", "Pd": {"height_A": -3.29, "neighbours_A": {"Rh": [2.68, 2.69, 2.69, 2.7, 2.7, 2.72, 2.72, 2.72, 2.73, 2.74, 2.76, 2.78]}, "next_atom_beyond_those_A": 3.78, "Voronoi_volume_A3": 14.2, "from_the_nearest_Rh_site_A": 0.08, "Bader_charge_e": -0.11}, "emptiest_Rh_site_before_it_was_emptied": {"height_A": -1.06, "neighbours_A": {"Ti": [2.47, 2.78], "Rh": [2.62, 2.66, 2.68, 2.71, 2.72, 2.73, 2.74, 2.77, 2.8]}, "next_atom_beyond_those_A": 3.13, "Voronoi_volume_A3": 14.2}, "nearest_atom_to_that_site_now_A": 2.37, "Pd_to_that_A": 3.81, "over_the_lowest_form_eV": {"r²SCAN": 0.68}}], "lowest_form_over_the_lowest_state_of_Pd_here_eV": {"r²SCAN": 1.35, "PBEsol": 1.48, "RPBE": 1.28}, "main_hops": [{"hop": 1, "between_forms": ["D", "F"], "atoms_that_move_A": [["Pd", 2.74]], "Pd_at_the_top": {"height_A": -2.35, "neighbours_A": {"Rh": [2.46, 2.47, 2.53, 2.54]}, "next_atom_beyond_those_A": 2.86, "Voronoi_volume_A3": 17.1, "Bader_charge_e": -0.12}, "top_over_its_two_ends_eV": {"r²SCAN": [1.51, 1.26]}, "top_over_the_lowest_form_eV": {"r²SCAN": 1.76}}, {"hop": 2, "between_forms": ["one that isn't listed", "one that isn't listed"], "atoms_that_move_A": [["Rh", 2.61]], "Rh_at_the_top": {"height_A": -3.31, "neighbours_A": {"Rh": [2.47, 2.48, 2.53, 2.55, 2.72, 2.89, 2.9, 3.05]}, "next_atom_beyond_those_A": 3.42, "Voronoi_volume_A3": 17.4, "Bader_charge_e": 0.04}, "top_over_the_lowest_form_eV": {"r²SCAN": 1.77}}, {"hop": 3, "between_forms": ["E", "G"], "atoms_that_move_A": [["Rh", 2.78]], "Rh_at_the_top": {"height_A": -2.29, "neighbours_A": {"Rh": [2.51, 2.51, 2.51, 2.52, 2.75, 2.81, 3.02], "Pd": [2.83]}, "next_atom_beyond_those_A": 3.28, "Voronoi_volume_A3": 17.0, "Bader_charge_e": -0.03}, "top_over_its_two_ends_eV": {"r²SCAN": [1.52, 1.1]}, "top_over_the_lowest_form_eV": {"r²SCAN": 1.78}}, {"hop": 4, "between_forms": ["one that isn't listed", "one that isn't listed"], "atoms_that_move_A": [["Rh", 2.74]], "Rh_at_the_top": {"height_A": -0.85, "neighbours_A": {"Ti": [2.4, 2.46], "Rh": [2.49, 2.54, 2.65]}, "next_atom_beyond_those_A": 3.08, "Voronoi_volume_A3": 17.2, "Bader_charge_e": -0.68}, "top_over_the_lowest_form_eV": {"r²SCAN": 1.79}}], "lowest_route_along_[-101]": {"hops_in_a_repeat": 31, "repeat_A": {"[-101]": 10.75, "[1-21]": 0.0}, "highest_hop": 4, "migration_barrier_eV": {"r²SCAN": 1.79, "PBEsol": 1.97, "RPBE": 1.65}}, "lowest_route_along_[1-21]": {"hops_in_a_repeat": 31, "repeat_A": {"[-101]": 5.38, "[1-21]": 9.31}, "highest_hop": 4, "migration_barrier_eV": {"r²SCAN": 1.79, "PBEsol": 1.97, "RPBE": 1.65}}}, {"defect": "Pd as an interstitial, or on a site beside an interstitial Rh atom", "not_calculated": "The learned potential put this defect's forms, and any routes that it found, over 1 eV above another's."}], "result": {"in the perfect crystal": {"carried_in_r²SCAN_by": "Pd in place of Rh, with one Rh vacancy", "activation_energy_eV": {"r²SCAN": 3.57, "PBEsol": 3.94, "RPBE": 3.31}}, "along [-101]": {"carried_in_r²SCAN_by": "Pd in place of Rh, with one Rh vacancy", "activation_energy_eV": {"r²SCAN": 3.14, "PBEsol": 3.45, "RPBE": 2.93}}, "along [1-21]": {"carried_in_r²SCAN_by": "Pd in place of Rh, with one Rh vacancy", "activation_energy_eV": {"r²SCAN": 3.14, "PBEsol": 3.45, "RPBE": 2.93}}, "segregation_energy_eV_negative_if_bound": {"r²SCAN": -0.17, "PBEsol": -0.19, "RPBE": -0.16}, "easiest_top_over_the_lowest_state_in_the_perfect_crystal_eV": {"r²SCAN": 2.97, "PBEsol": 3.26, "RPBE": 2.77}, "easiest_direction_less_the_perfect_crystal_eV": {"r²SCAN": -0.42, "PBEsol": -0.49, "RPBE": -0.38}, "agreement": "The methods agree on the sign. In r²SCAN, PBEsol and RPBE the activation energy is lower along the interface. They span 0.11 eV, or 22% of the largest.", "with_the_segregation_energy_counted": {"about": "That difference plus the segregation energy is the change in the activation energy of the flux of Pd, while it's dilute and in equilibrium with the perfect crystal. A strongly bound one soon fills its sites, and then gains less.", "easiest_direction_less_the_perfect_crystal_eV": {"r²SCAN": -0.59, "PBEsol": -0.68, "RPBE": -0.54}, "agreement": "The methods agree on the sign. In r²SCAN, PBEsol and RPBE that flux has a lower activation energy along the interface. They span 0.14 eV, or 21% of the largest."}, "log10_rates": {"about": "The common logarithm of (kT/h) exp(−E/kT), per second, with that activation energy as E. The prefactor is assumed, and entropies and correlation are left out, so it may be off by a few powers of ten.", "at_100_C": {"easiest direction": {"r²SCAN": -29.5, "PBEsol": -33.7, "RPBE": -26.7, "spread": 7.0}, "perfect crystal": {"r²SCAN": -35.3, "PBEsol": -40.3, "RPBE": -31.8, "spread": 8.5}}, "at_400_C": {"easiest direction": {"r²SCAN": -10.4, "PBEsol": -12.7, "RPBE": -8.8, "spread": 3.9}, "perfect crystal": {"r²SCAN": -13.6, "PBEsol": -16.4, "RPBE": -11.6, "spread": 4.8}}}}, "structures": {"of": "Pd in place of Rh, with one Rh vacancy, at the interface, relaxed in r²SCAN", "cell_A": [[10.7495, 0.0, 0.0], [-5.3747, 9.3093, 0.0], [5.3747, -3.1031, 22.6404]], "interface_at_z_A": 11.32, "symbols": "N N N N N N N N N N N N N Ti Ti Ti Ti Ti Ti Ti Ti Ti Ti Ti Ti Ti Rh Rh Rh Rh Rh Rh Rh Rh Rh Rh Rh Rh Rh Rh Rh Rh Ti Ti Ti Ti Ti Ti Ti Ti Ti Ti Ti Ti Ti N N N N N N N N N N N N N Ti Ti Ti Ti Ti Ti Ti Ti Ti Ti Ti Ti Ti N N N N N N N N N N N N N Ti Ti Ti Ti Ti Ti Ti Ti Ti Ti Ti Ti Ti Rh Rh Rh Rh Rh Rh Rh Rh Rh Rh Rh Rh Rh Rh Rh Rh Rh Rh Rh Rh Rh Rh Rh Rh Rh Rh Rh Rh Rh Rh Rh Rh Rh Rh Rh Rh Rh Rh Rh Rh Rh Rh Rh Rh Rh Rh Rh Rh Rh Rh Rh Rh Rh Rh Rh Rh Rh Rh Rh Rh Rh Rh Rh Rh Rh Rh Rh Rh Rh Rh Rh Rh Rh Rh Rh Rh Rh Rh Pd", "lowest_form_A": [[9.93, 3.37, 18.46], [12.0, 1.18, 18.49], [2.04, 4.05, 18.47], [14.06, -0.97, 18.46], [4.16, 1.89, 18.52], [4.92, 4.77, 18.52], [-0.01, 6.21, 18.44], [6.21, -0.24, 18.47], [7.03, 2.67, 18.52], [7.85, 5.52, 18.47], [8.24, -2.38, 18.46], [9.1, 0.5, 18.49], [11.13, -1.67, 18.49], [8.7, 2.19, 19.66], [10.74, 0.0, 19.64], [11.54, 2.84, 19.67], [12.8, -2.11, 19.67], [2.91, 0.68, 19.66], [3.64, 3.53, 19.66], [9.51, 5.06, 19.66], [4.99, -1.45, 19.66], [5.87, 1.4, 19.66], [6.59, 4.39, 19.66], [1.61, 5.72, 19.66], [7.88, -0.72, 19.67], [4.5, 6.45, 19.66], [-0.01, 6.21, 21.76], [3.95, -0.75, 21.79], [2.63, 1.65, 21.8], [1.39, 3.95, 21.79], [2.73, 6.26, 21.79], [6.63, -0.76, 21.79], [5.28, 1.58, 21.92], [4.09, 3.95, 21.92], [5.47, 6.21, 21.8], [9.43, -0.79, 21.76], [8.0, 1.46, 21.8], [6.73, 3.8, 21.92], [8.09, 6.13, 21.79], [12.08, -0.73, 21.76], [10.71, 1.54, 21.76], [9.42, 3.81, 21.79], [7.4, 7.12, 12.4], [9.48, 4.9, 12.39], [4.85, -1.44, 12.39], [0.85, 2.83, 12.4], [1.66, 5.75, 12.19], [7.78, -0.7, 12.38], [2.85, 0.71, 12.39], [3.73, 3.6, 12.39], [4.54, 6.47, 12.38], [10.73, -0.01, 12.42], [5.74, 1.45, 12.41], [6.59, 4.26, 12.41], [8.66, 2.1, 12.38], [-1.69, 6.63, 13.54], [0.42, 4.53, 13.5], [1.19, 7.38, 13.5], [2.49, 2.38, 13.59], [3.27, 5.27, 13.53], [9.46, -1.18, 13.55], [4.51, 0.23, 13.58], [5.35, 3.1, 13.62], [6.16, 5.94, 13.59], [12.38, -0.5, 13.57], [7.4, 0.96, 13.59], [8.24, 3.78, 13.6], [10.33, 1.66, 13.57], [7.82, 5.47, 14.78], [9.91, 3.33, 14.77], [-0.01, 6.18, 14.72], [11.98, 1.18, 14.8], [2.05, 4.07, 14.74], [2.85, 6.92, 14.73], [3.28, -0.97, 14.78], [4.12, 1.9, 14.79], [4.93, 4.77, 14.78], [11.13, -1.68, 14.79], [6.17, -0.25, 14.76], [7.01, 2.62, 14.79], [9.07, 0.48, 14.78], [9.5, 5.01, 16.01], [11.57, 2.86, 16.02], [1.64, 5.73, 16.0], [2.88, 0.7, 16.03], [3.7, 3.58, 16.04], [4.51, 6.44, 16.02], [4.95, -1.44, 16.01], [5.78, 1.42, 16.04], [6.59, 4.3, 16.04], [12.79, -2.16, 16.02], [7.83, -0.72, 16.01], [8.67, 2.15, 16.03], [10.73, -0.0, 16.03], [8.26, 3.83, 17.28], [10.34, 1.68, 17.27], [0.41, 4.54, 17.27], [12.39, -0.49, 17.26], [2.47, 2.38, 17.28], [3.28, 5.25, 17.28], [9.09, 6.68, 17.27], [4.54, 0.23, 17.29], [5.36, 3.1, 17.31], [6.18, 5.97, 17.28], [6.6, -1.9, 17.26], [7.44, 0.96, 17.28], [9.48, -1.19, 17.26], [-4.01, 8.59, 1.44], [-0.01, 1.56, 1.43], [-1.37, 3.9, 1.45], [-2.67, 6.27, 1.45], [-1.31, 8.59, 1.45], [2.68, 1.58, 1.41], [1.32, 3.88, 1.44], [0.01, 6.23, 1.48], [1.4, 8.53, 1.44], [5.41, 1.57, 1.41], [4.03, 3.88, 1.41], [2.72, 6.2, 1.45], [4.07, 8.54, 1.43], [8.08, 1.55, 1.41], [6.72, 3.92, 1.41], [5.4, 6.24, 1.42], [-2.65, 7.8, 3.64], [1.37, 0.82, 3.63], [0.01, 3.13, 3.63], [-1.33, 5.47, 3.64], [0.03, 7.8, 3.63], [4.06, 0.82, 3.62], [2.71, 3.14, 3.62], [1.37, 5.45, 3.63], [2.72, 7.78, 3.63], [6.75, 0.81, 3.62], [5.4, 3.13, 3.61], [4.07, 5.45, 3.62], [5.41, 7.79, 3.63], [9.43, 0.8, 3.62], [8.07, 3.13, 3.62], [6.74, 5.46, 3.62], [-1.3, 7.03, 5.81], [2.73, 0.04, 5.82], [1.38, 2.36, 5.81], [0.03, 4.7, 5.8], [1.39, 7.02, 5.8], [5.43, 0.05, 5.81], [4.06, 2.37, 5.82], [2.72, 4.68, 5.81], [4.07, 7.02, 5.82], [8.11, 0.05, 5.81], [6.76, 2.37, 5.81], [5.4, 4.7, 5.81], [6.75, 7.03, 5.82], [10.79, 0.05, 5.82], [9.45, 2.38, 5.82], [8.08, 4.71, 5.81], [0.05, 6.28, 7.98], [4.12, -0.7, 8.0], [2.76, 1.59, 8.02], [2.74, 6.24, 8.0], [6.81, -0.72, 7.99], [5.44, 1.61, 8.0], [4.08, 3.91, 8.01], [5.41, 6.24, 8.02], [9.47, -0.73, 8.01], [8.1, 1.63, 8.01], [6.74, 3.94, 8.0], [8.09, 6.29, 8.0], [12.15, -0.71, 8.02], [10.77, 1.6, 8.02], [9.4, 3.97, 8.01], [0.2, 7.77, 10.17], [4.16, 0.82, 10.29], [2.68, 3.13, 10.29], [4.01, 5.42, 10.24], [2.81, 7.73, 10.22], [6.86, 0.83, 10.27], [5.42, 3.15, 10.3], [6.77, 5.55, 10.29], [5.47, 7.82, 10.3], [9.47, 0.8, 10.3], [8.09, 3.26, 10.28], [-1.24, 5.59, 10.17], [-2.58, 7.9, 10.28], [1.36, 0.86, 10.3], [-0.04, 3.19, 10.29], [1.36, 3.96, 8.09]], "top_of_the_easiest_route_A": [[9.93, 3.37, 18.46], [12.0, 1.18, 18.49], [2.04, 4.05, 18.47], [14.06, -0.97, 18.46], [4.16, 1.89, 18.52], [4.92, 4.77, 18.52], [-0.01, 6.21, 18.44], [6.21, -0.24, 18.47], [7.03, 2.67, 18.52], [7.85, 5.52, 18.47], [8.24, -2.38, 18.46], [9.1, 0.5, 18.49], [11.13, -1.67, 18.49], [8.7, 2.19, 19.66], [10.74, 0.0, 19.64], [11.54, 2.84, 19.67], [12.8, -2.11, 19.67], [2.91, 0.68, 19.66], [3.64, 3.53, 19.66], [9.51, 5.06, 19.66], [4.99, -1.45, 19.66], [5.87, 1.4, 19.66], [6.59, 4.39, 19.66], [1.61, 5.72, 19.66], [7.88, -0.72, 19.67], [4.5, 6.45, 19.66], [-0.01, 6.21, 21.76], [3.95, -0.75, 21.79], [2.63, 1.65, 21.8], [1.39, 3.95, 21.79], [2.73, 6.26, 21.79], [6.63, -0.76, 21.79], [5.28, 1.58, 21.92], [4.09, 3.95, 21.92], [5.47, 6.21, 21.8], [9.43, -0.79, 21.76], [8.0, 1.46, 21.8], [6.73, 3.8, 21.92], [8.09, 6.13, 21.79], [12.08, -0.73, 21.76], [10.71, 1.54, 21.76], [9.42, 3.81, 21.79], [7.43, 7.12, 12.38], [9.54, 4.92, 12.39], [4.9, -1.45, 12.4], [0.9, 2.86, 12.35], [1.74, 5.78, 12.41], [7.84, -0.67, 12.4], [2.88, 0.7, 12.35], [3.74, 3.63, 12.37], [4.58, 6.48, 12.4], [10.76, -0.0, 12.42], [5.76, 1.48, 12.34], [6.63, 4.27, 12.42], [8.7, 2.12, 12.4], [-1.66, 6.64, 13.54], [0.46, 4.54, 13.54], [1.22, 7.43, 13.55], [2.51, 2.38, 13.59], [3.32, 5.28, 13.6], [9.49, -1.17, 13.57], [4.54, 0.25, 13.51], [5.36, 3.12, 13.59], [6.19, 5.96, 13.6], [12.39, -0.5, 13.56], [7.42, 0.99, 13.58], [8.28, 3.8, 13.59], [10.37, 1.69, 13.56], [7.85, 5.49, 14.77], [9.94, 3.34, 14.77], [-0.0, 6.21, 14.75], [12.0, 1.19, 14.78], [2.07, 4.06, 14.77], [2.89, 6.95, 14.78], [3.3, -0.96, 14.76], [4.13, 1.91, 14.76], [4.95, 4.78, 14.79], [11.15, -1.67, 14.79], [6.18, -0.21, 14.76], [7.03, 2.64, 14.78], [9.09, 0.5, 14.79], [9.51, 5.01, 16.02], [11.59, 2.86, 16.02], [1.65, 5.73, 16.02], [2.9, 0.71, 16.02], [3.72, 3.58, 16.04], [4.53, 6.45, 16.04], [4.95, -1.43, 16.01], [5.78, 1.44, 16.04], [6.61, 4.3, 16.04], [12.81, -2.15, 16.02], [7.84, -0.7, 16.02], [8.68, 2.16, 16.03], [10.75, 0.01, 16.02], [8.26, 3.84, 17.28], [10.34, 1.68, 17.26], [0.42, 4.54, 17.27], [12.4, -0.49, 17.26], [2.48, 2.38, 17.28], [3.29, 5.25, 17.29], [9.09, 6.68, 17.27], [4.55, 0.24, 17.28], [5.37, 3.1, 17.31], [6.18, 5.98, 17.28], [6.6, -1.9, 17.27], [7.45, 0.97, 17.28], [9.49, -1.18, 17.27], [-4.04, 8.56, 1.43], [-0.04, 1.55, 1.42], [-1.4, 3.88, 1.45], [-2.7, 6.25, 1.45], [-1.34, 8.58, 1.45], [2.65, 1.56, 1.41], [1.29, 3.86, 1.44], [-0.01, 6.21, 1.48], [1.37, 8.52, 1.44], [5.38, 1.56, 1.41], [4.01, 3.87, 1.41], [2.7, 6.18, 1.45], [4.04, 8.52, 1.42], [8.05, 1.54, 1.41], [6.7, 3.9, 1.41], [5.37, 6.22, 1.42], [-2.7, 7.78, 3.62], [1.32, 0.79, 3.61], [-0.03, 3.1, 3.63], [-1.37, 5.44, 3.64], [-0.0, 7.77, 3.63], [4.02, 0.8, 3.62], [2.66, 3.11, 3.62], [1.33, 5.43, 3.63], [2.68, 7.75, 3.62], [6.7, 0.78, 3.62], [5.35, 3.1, 3.61], [4.02, 5.42, 3.62], [5.36, 7.76, 3.62], [9.38, 0.78, 3.62], [8.02, 3.1, 3.62], [6.7, 5.44, 3.62], [-1.36, 7.0, 5.8], [2.67, 0.0, 5.8], [1.31, 2.32, 5.8], [-0.03, 4.66, 5.8], [1.34, 6.98, 5.81], [5.36, 0.02, 5.81], [4.0, 2.32, 5.82], [2.67, 4.64, 5.81], [4.01, 6.98, 5.82], [8.05, 0.01, 5.81], [6.68, 2.33, 5.82], [5.35, 4.65, 5.81], [6.69, 6.99, 5.8], [10.72, 0.0, 5.81], [9.38, 2.34, 5.81], [8.03, 4.67, 5.79], [-0.03, 6.23, 7.95], [4.05, -0.76, 7.99], [2.64, 1.5, 7.98], [2.67, 6.16, 8.01], [6.72, -0.76, 7.98], [5.32, 1.55, 8.09], [4.05, 3.84, 8.02], [5.34, 6.19, 8.01], [9.38, -0.8, 8.02], [8.01, 1.58, 8.02], [6.7, 3.9, 7.98], [8.02, 6.24, 7.96], [12.08, -0.77, 8.01], [10.67, 1.54, 8.01], [9.34, 3.92, 7.98], [1.24, 5.36, 10.2], [0.08, 7.76, 10.15], [3.3, 2.13, 10.47], [3.93, 5.33, 10.29], [2.7, 7.66, 10.26], [6.73, 0.77, 10.26], [5.52, 3.23, 10.25], [6.71, 5.57, 10.28], [5.37, 7.78, 10.31], [9.33, 0.75, 10.33], [8.06, 3.22, 10.29], [-1.39, 5.6, 10.15], [-2.62, 8.04, 10.29], [1.15, 0.78, 10.21], [-0.13, 3.11, 10.27], [1.34, 3.82, 8.07]]}, "notes_on_the_results": {"doubts": ["For Pd in place of Rh, with one Rh vacancy, at the interface: the host can rebuild around it into a structure that is 0.71 eV lower in r²SCAN, at the relaxations' settings. That was set aside, so its forms here are only metastable, and a route through rebuilt ones might have a lower top."]}, "run_times": ["search for forms and paths on the learned potential PET-MAD, 20 runs (107 to 187 atoms): 2 to 2,401 s each on 8 vCPUs (AMD EPYC, Intel Xeon).", "search for forms and paths on the learned potential PET-MAD, 2 runs (186 to 188 atoms): 5,283 to 11,363 s each on 16 vCPUs (AMD EPYC, Intel Xeon).", "force constants on the learned potential PET-MAD, from which DFT's optimiser starts, 25 runs (186 to 187 atoms): 63 to 470 s each on 8 vCPUs (AMD EPYC, Intel Xeon).", "r²SCAN relaxations of forms, paths and saddles in the DFT code, 28 runs (186 to 187 atoms): 14 to 170 s each on one H100.", "r²SCAN single point, with a search for lower electronic states, in the DFT code, 21 runs (107 to 187 atoms): 36 to 129 s each on one H100.", "PBEsol stresses of the perfect crystal, for its lattice, in the DFT code (1 atoms): 6 s on 16 vCPUs (AMD EPYC).", "PBEsol single point, with a search for lower electronic states, in the DFT code, 9 runs (107 to 187 atoms): 23 to 78 s each on one H100.", "RPBE stresses of the perfect crystal, for its lattice, in the DFT code (1 atoms): 5 s on 16 vCPUs (AMD EPYC).", "RPBE single point, with a search for lower electronic states, in the DFT code, 10 runs (107 to 187 atoms): 24 to 75 s each on one H100.", "r²SCAN single point, with a search for lower electronic states, in the DFT code (187 atoms): 116 s on one H200.", "PBEsol single point, with a search for lower electronic states, in the DFT code, 2 runs (108 to 187 atoms): 21 to 75 s each on one H200.", "r²SCAN relaxations of forms, paths and saddles in the DFT code, 6 runs (107 to 108 atoms): 315 to 1,525 s each on 8 vCPUs (AMD EPYC 9755, Intel Xeon).", "RPBE single point, with a search for lower electronic states, in the DFT code (108 atoms): 22 s on one H200."]}